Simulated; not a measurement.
{"formula": "Fr6H5I", "space_group": "C2/m", "property": "Bader charges", "method": {"name": "r²SCAN+rVV10, with Bader's analysis of the density", "program": "our DFT code", "known_error": "In our tests on over 100 crystals, our DFT code's and VASP's mean charges of an element differed by 0.01 e in the median, and by about 0.3 e at most, in perchlorates, where our DFT code's match a calculation with all the electrons."}, "notes": ["A Bader charge is not an oxidation state: in a salt it's usually smaller, and in an alloy it also counts how the atoms share the space.", "Our own script averages the atoms' charges, and gives any maximum of the density on a bond between two like atoms of a non-metal or metalloid to those atoms.", "The values leave out spin–orbit coupling.", "The remaining notes are on the crystal's structure and ground state.", "Nearly all the compounds of Fr from which the hull is built are copies of like elements' compounds, so a missing competing phase is likelier than usual.", "The gap in r²SCAN+rVV10 is typically 20 to 30% too narrow, by our tests."], "values": {"mean_charges_e": {"Fr": 0.77, "H": -0.76, "I": -0.8}, "mean_basin_volumes_Å3": {"Fr": 48.0, "H": 21.8, "I": 58.6}}, "structure": {"cell": {"a": 8.309, "b": 14.245, "c": 8.214, "beta": 110.04}, "sites": [["Fr", "4i", 0.2295, 0, 0.7843], ["Fr", "8j", 0.2156, 0.188, 0.2399], ["H", "2a", 0, 0, 0], ["H", "4g", 0, 0.3429, 0], ["H", "4h", 0, 0.1717, 0.5], ["I", "2d", 0, 0.5, 0.5]], "relaxed_in": "r²SCAN+rVV10", "starting_structure": "a guess, made by putting other elements into another crystal's structure, with its cell estimated from like compounds, by learned potentials and a fit to DFT's volumes"}, "ground_state": {"method": "r²SCAN+rVV10", "program": "our DFT code", "energy_above_hull_meV_per_atom": 46, "magnetic_order": "none"}, "run_times": {"this_property": ["Our DFT code, r²SCAN+rVV10 single point with Bader charges (12 atoms, 100 k-points): 39 s on 16 vCPUs (Intel Xeon)."]}}